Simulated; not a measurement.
{"formula": "Y5IrIn2", "space_group": "Pnma", "property": "orbital make-up of the electronic states", "method": {"name": "r²SCAN, with Löwdin's projections of the states", "program": "our DFT code", "known_error": "In our tests on 61 crystals, our DFT code and VASP agreed within 0.05 eV on a centre and 1 point on a share nine times in ten, but another choice of orbitals often changes a share by 10 to 60% of itself, and typically moves a centre by 0.1 eV, or by 0.3 for an early metal's d and 0.7 for a metal's p."}, "notes": ["Our DFT code projects the states on free atoms' orbitals, made orthogonal by Löwdin's method, and our own script averages over energy, so counts and shares are approximate.", "A shell's centre is the mean energy of the middle 80% of its filled states, over all its element's atoms, and its marks are the means around their 10% and 90% points. Its count includes its share of the bonds, so a formally empty shell has one too.", "Energies are from the Fermi level, and states are counted down to −12 eV, or −17 for Y 4d, In 5s and In 5p. A shell may have gaps between its marks, so its centre is a mean and needn't be a level. Weight in a distant band can pull a mark far out, and the centre too.", "Densities of states are of both spins, and are converged to about 5%, except beside narrow peaks and in dips. Those at the Fermi level are averaged over about 0.1 eV, so beside a steep edge they take in its tail.", "The rest of the states lies in shells that aren't named, such as most elements' outer s, or in no orbital, as between the atoms. Most metals' empty p shells aren't projected on, so their neighbours' counts and shares take in part of that weight.", "The d shell of Y is wide enough to take in part of the neighbours' states, so its weight in the filled states and at the Fermi level can be too high.", "These states are calculated without spin–orbit coupling, which would split In 5p and Ir 5d."], "structure": {"cell": {"a": 12.52, "b": 9.367, "c": 7.445}, "sites": [["Y", "4c", -0.0003, 0.25, 0.0415], ["Y", "4c", 0.1952, 0.25, 0.6121], ["Y", "4c", 0.2776, 0.25, 0.1388], ["Y", "8d", 0.0775, 0.5294, 0.3224], ["Ir", "4c", -0.0004, 0.25, 0.429], ["In", "8d", 0.1638, 0.002, 0.9056]], "relaxed_in": "r²SCAN", "starting_structure": "a guess, made by putting other elements into another crystal's structure, and relaxing or resizing it with learned potentials"}, "values": {"filled_shells": {"Y 4d": {"electrons_per_atom": 2.0, "centre_eV": -1.7, "lower_mark_eV": -4.3, "upper_mark_eV": -0.2}, "Ir 5d": {"electrons_per_atom": 8.1, "centre_eV": -2.78, "lower_mark_eV": -3.1, "upper_mark_eV": -2.1}, "In 5s": {"electrons_per_atom": 1.2, "centre_eV": -5.58, "lower_mark_eV": -6.5, "upper_mark_eV": -3.6}, "In 5p": {"electrons_per_atom": 2.6, "centre_eV": -1.46, "lower_mark_eV": -3.4, "upper_mark_eV": -0.3}}, "states_at_the_fermi_level_per_eV_per_atom": 0.53, "mean_states_per_eV_per_atom_in_ranges_from_the_fermi_level": {"−1.5 to 0 eV": 0.78, "−0.3 to 0 eV": 0.84, "0 to 0.3 eV": 0.57, "0 to 1.5 eV": 0.85}, "shares_at_the_fermi_level_percent": {"Y 4d": 65, "In 5p": 19, "Ir 5d": 3, "the rest": 13}, "states_at_the_fermi_level_per_eV_per_atom_of_its_element": {"Y 4d": 0.55, "Ir 5d": 0.11, "In 5s": 0.009, "In 5p": 0.41}}, "ground_state": {"method": "r²SCAN", "program": "our DFT code", "energy_above_hull_meV_per_atom": 0, "magnetic_order": "none"}, "notes_on_the_results": {"notes": ["Within 1.5 eV of the Fermi level the density of states, per eV and atom and averaged over about 0.1 eV, is highest (1.17) at +1.25 eV. Within 1.5 eV of the Fermi level it is lowest (0.48) at the lower end of that range."]}, "run_times": {"this_property": ["Our DFT code, r²SCAN single point with density of states (32 atoms, 60 k-points, 378-point k-mesh for the density of states): 4.1 min on 16 vCPUs (Intel Xeon)."]}}